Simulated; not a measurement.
{"series": "Local modes of C_Si–P_Si in β-Si₃N₄, by charge", "what_changes": "the charge", "about": "These values are gathered from the members' own records, and the series may have further members that aren't given here. A pair of members is compared in the methods that have both. The methods disagree on it if two put it in opposite orders, each by more than any stated margin, and it's otherwise too close to tell if one is within that margin. Signs are counted likewise. A percentage is null where the mean size is within the margin. Agreement between methods doesn't show that they're right.", "quantities": [{"quantity": "the harmonic wavenumber of the highest local vibrational mode of the defect's light atoms and their neighbours, in cm⁻¹", "methods_and_checks": ["Plane-wave PAW DFT in VASP, by finite displacements, in cells of 64 to 224 sites. Each method relaxes the defect itself, on one fixed lattice. A mode counts as local only outside the host's phonon bands, so a defect with none may still vibrate faster than one whose mode lies in a gap between them. Another method's value is for the mode that is highest in r²SCAN, though it may not be that method's own highest. It's r²SCAN's value times their ratio, which may be from a smaller cell or fewer k-points. A small v is a vacancy. For modes of heavier atoms, r²SCAN passed a check against 45 measured lines in semiconductors, with none in an oxide. It found no mode for one. Its harmonic values of the rest were 2.0% off on average and 9% at worst, and its changes between defects in one host were 8% off, with the right sign in 269 of the 270 that were over 3%. HSE06 was about 2% off, and PBEsol and RPBE 3 to 4% too low."], "members": [{"member": "-3", "note": "In r²SCAN it lies 25% above the host's phonon bands. The light atom with the largest share is P (13%), which is nearest to N at 1.53 Å and N at 1.68 Å.", "r²SCAN": 1405.0, "HSE06": 1407.0, "PBEsol": 1365.0, "RPBE": 1373.0}, {"member": "-1", "note": "In r²SCAN it lies 17% above the host's phonon bands. The light atom with the largest share is P (16%), which is nearest to N at 1.54 Å and N at 1.68 Å.", "r²SCAN": 1308.0, "HSE06": 1318.0, "PBEsol": 1277.0, "RPBE": 1279.0}, {"member": "0", "note": "In r²SCAN it lies 16% above the host's phonon bands. The light atom with the largest share is P (16%), which is nearest to N at 1.54 Å and N at 1.69 Å.", "r²SCAN": 1302.0, "HSE06": 1309.0, "PBEsol": 1265.0, "RPBE": 1270.0}, {"member": "+1", "note": "In r²SCAN it lies 14% above the host's phonon bands. The light atom with the largest share is C (52%), which is nearest to N at 1.38 Å and N at 1.41 Å.", "r²SCAN": 1282.0, "HSE06": 1312.0, "PBEsol": 1279.0, "RPBE": 1274.0}], "agreement": {"margin": 10.0, "all methods": {"on_each_member's_sign": {"agree": 4, "disagree": 0}, "on_each_pair's_order": {"agree": 3, "disagree": 1, "too_close_to_tell": 2}}, "HSE06 against r²SCAN": {"on_each_member's_sign": {"agree": 4, "disagree": 0}, "on_each_pair's_order": {"agree": 3, "disagree": 0, "too_close_to_tell": 3}, "mean_difference": 12.2, "mean_absolute_difference_as_percent_of_the_mean_size": 0.9, "mean_absolute_difference_in_changes_between_members_as_percent_of_their_mean_size": 23.2}, "PBEsol against r²SCAN": {"on_each_member's_sign": {"agree": 4, "disagree": 0}, "on_each_pair's_order": {"agree": 3, "disagree": 1, "too_close_to_tell": 2}, "mean_difference": -27.8, "mean_absolute_difference_as_percent_of_the_mean_size": 2.1, "mean_absolute_difference_in_changes_between_members_as_percent_of_their_mean_size": 31.2}, "RPBE against r²SCAN": {"on_each_member's_sign": {"agree": 4, "disagree": 0}, "on_each_pair's_order": {"agree": 3, "disagree": 0, "too_close_to_tell": 3}, "mean_difference": -25.2, "mean_absolute_difference_as_percent_of_the_mean_size": 1.9, "mean_absolute_difference_in_changes_between_members_as_percent_of_their_mean_size": 20.0}}}]}